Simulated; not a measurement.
{"capacitor": "A film of polar (Pca2₁) HfO₂ (111), 6 cation planes thick, at the polar bulk's lattice, between Ru(0001) electrodes, polarised upwards, with one O vacancy just under cation plane 3 (by its place in the cubic fluorite), on a site that is fourfold in the bulk", "model": "It's a periodic stack at 0 K, which starts as one domain with abrupt, coherent interfaces, though the search may move their outermost anions. One slab of the electrode joins the film's top to the next image's bottom, which shorts the capacitor. The cell's area is 44.9 Å², each plane has 4 of the film's cations, and the electrodes are strained onto it. Unless a change is named, the film starts stoichiometric, with each face ending in a whole plane of O, one for each outermost cation. Its polar axis is at about 55° to its normal. Polarisation is counted from the cubic fluorite's, with every O kept between its two planes of cations.", "method": "Plane-wave PAW DFT in VASP 6.6.1 at 520 eV, with 4 irreducible k-points, Gaussian smearing of 0.15 eV and no spin. For each face the learned potential PET-MAD proposed structures, from a basin-hopping search of the registry and the outermost atoms' places, at one orientation of the electrode. Where it found several low ones, they were ranked by three DFT steps each, in a film of 4 cation planes whose middle was held as in the bulk. The whole stack's atoms and its third cell vector were then relaxed in r²SCAN+rVV10, with PET-MAD proposing the steps. Every other method is a single point on that structure. In that relaxed stack PET-MAD tried 2 anions to take. After three DFT steps its best starts had 0.06 eV and 0.00 eV (from the unrelaxed site) over the one that was relaxed in r²SCAN+rVV10, as a neutral cell. The defect repeats every 45 Å² (2.2×10¹⁴ cm⁻²), with its nearest image 7.1 Å away. A defect can trade electrons with the electrodes, and a charged one is then a sheet of charge, which can cost more than a dilute one would. The O goes to O₂ at 0 K, with no zero-point energy or correction of the molecule's binding. Where atoms took each other's sites, the defect is given where it ended. The emptied site is carried with the cation planes beside it. The bands' shifts are those of the electrostatic potential at the cations. A barrier is the distance from the Fermi level to the film's band edge, extrapolated to its outermost cations along the straight line of the electrostatic potential at its middle's atoms, whose slope is the field. In a polar (001) fluorite that line is fitted with a tail from each face, which falls to 31% a plane, so its field is the one that the middle would have without the faces' distortions. r²SCAN+rVV10's edges are those of a crystal that repeats the film's middle, on a Γ-centred mesh and without spin–orbit coupling. A layer's offset is null where it lacks a fifth or more of the bulk's anions.", "known_errors": "These energies have no measured values to be checked against. Faces of nearly the same energy can have very different barriers, and the search can miss a lower one. Between HfO₂, Hf₀.₅Zr₀.₅O₂ and ZrO₂ on one electrode, beyond the usual shift between those films, 30% of the barriers differed by over 0.25 eV (14% of their mean), and the worst by 2.5 eV, which can reverse the change on switching. So such a difference may come from the face that was found, and not from the film or electrode.", "numerical_checks": "The relaxation took 5 DFT points, and left a largest force of 0.029 eV/Å. A single point with spin, repeated with a tighter tolerance as it hadn't settled, ended with no moment over 0.05 µB.", "the_film's_bulk": {"lattice": "stress-free", "atoms_in_its_cell": 12, "that_cell's_r²SCAN+rVV10_edges_A": [5.221, 5.012, 5.035], "angles_deg": [90.0, 90.0, 90.0], "gaps_eV": {"r²SCAN+rVV10": 4.95, "PBEsol": 4.36, "LDA": 4.28, "RPBE": 4.54, "TASK": 5.82, "HSE06": 6.12}, "the_polar_phase's_r²SCAN+rVV10_polarisation_across_the_film_uC_per_cm2": 32.0, "its_PBEsol_optical_permittivity": 5.09}, "the_electrodes": {"crystal": "hcp Ru", "face": "Ru(0001)", "r²SCAN+rVV10_bulk_a_b_c_A": [2.699, 2.699, 4.255], "principal_strains_to_fit_the_film_percent": [2.1, -0.5], "atomic_planes": 6, "atoms_in_its_first_plane": {"Ru": 7}}, "energy_to_make_it_eV": {"r²SCAN+rVV10": 6.74, "PBEsol": 6.2, "LDA": 6.71, "RPBE": 5.59, "the_methods_agree_in_sign": "yes", "PBEsol_on_a_finer_k-mesh": 6.2}, "without_the_defect": {"outcome": "It stays polar, with 108% of the bulk's polarisation across its middle.", "r²SCAN+rVV10_barriers_at_the_bottom_and_top_eV": {"for_electrons": [2.12, 2.32], "for_holes": [2.83, 2.62]}, "r²SCAN+rVV10_upward_field_MV_per_cm": 1.4}, "r²SCAN+rVV10_surroundings": {"the_emptied_site": {"height_above_the_bottom_cation_plane_A": 5.07, "its_nearest_atoms_before_A": "Hf 2.12; Hf 2.14; Hf 2.21; Hf 2.22; O 2.51; O 2.52; O 2.52; O 2.64", "and_after_A": "Hf 2.08; Hf 2.14; Hf 2.20; Hf 2.23; O 2.41; O 2.44; O 2.49; O 2.61"}, "electrons_that_the_electrode's_own_atoms_gain_at_the_bottom_and_top_by_Bader": [0.03, 0.02], "cation_planes_from_the_bottom": {"height_A": [0.0, 2.95, 5.88, 8.81, 11.74, 14.66], "cations'_offset_above_their_layer's_anions_A": [0.15, 0.17, 0.2, 0.18, 0.18, 0.23], "that_offset_in_the_bulk_A": [0.17, 0.17, 0.17, 0.17, 0.17, 0.17], "states_at_the_Fermi_level_per_eV_and_cation": [0.11, 0.068, 0.23, 0.0065, 0.0067, 0.14], "cations'_mean_Bader_charge_e": [2.57, 2.62, 2.41, 2.66, 2.66, 2.51], "that_offset_without_the_defect_A": [0.16, 0.18, 0.18, 0.18, 0.18, 0.23], "the_defect's_shift_of_the_bands_against_the_Fermi_level_eV": [-0.03, -0.05, 0.08, -0.08, -0.04, 0.0]}}, "r²SCAN+rVV10_structure": {"formula": "O47Hf24Ru42", "cell_A": [[-3.471, 6.199, 0.0], [-7.237, 0.0, 0.0], [1.081, -1.261, 30.791]], "only_these_atoms_are_printed": "those within 4.5 Å of the defect", "the_emptied_site_x_y_z_A": [-6.8, 2.09, 5.07], "atoms_x_y_z_A": "O -6.88 2.91 0.99; O -0.65 0.39 1.73; O -4.56 3.72 1.94; O -1.83 3.18 2.30; Hf -3.53 2.02 2.78; O -5.46 1.14 2.87; Hf -7.25 2.06 2.88; Hf -8.59 5.22 3.04; Hf -5.12 5.30 3.11; O -6.87 4.01 3.57; O -1.70 1.21 3.84; O -3.18 5.05 3.89; O -4.11 2.57 4.64; O -8.00 5.83 4.94; O -5.29 5.32 5.24; O -8.90 3.28 5.65; Hf -6.96 4.11 5.76; Hf -3.48 4.22 5.83; Hf -1.39 1.19 5.92; Hf -5.14 1.26 6.01; O -6.89 0.06 6.37; O -5.21 3.33 6.75; O -3.20 1.06 6.83; O -7.56 4.67 7.61; O -8.03 1.77 7.87; O -5.32 1.25 8.15; Hf -7.00 0.08 8.66; Hf -4.86 3.32 8.84; Hf -8.60 3.39 8.96"}, "run_times": ["r²SCAN+rVV10 relaxation of the film's bulk crystal in VASP (12 atoms): 676 s on 32 vCPUs (AMD EPYC).", "r²SCAN+rVV10, PBEsol, LDA, RPBE, TASK band edges of the film's bulk crystal in VASP (12 atoms): 71 s on 32 vCPUs (AMD EPYC).", "HSE06 band edges of the film's bulk crystal in VASP (12 atoms): 1,942 s on 32 vCPUs (AMD EPYC).", "r²SCAN+rVV10 Berry phases and PBEsol optical permittivity of the film's bulk crystal in VASP (12 atoms): 841 s on 32 vCPUs (AMD EPYC).", "r²SCAN+rVV10 relaxation of an electrode's bulk crystal in VASP (2 atoms): 217 s on 16 vCPUs (AMD EPYC).", "r²SCAN+rVV10 relaxation and single points of a molecule in VASP (2 atoms): 313 s on 16 vCPUs (AMD EPYC).", "search for an interface's structure with the learned potential PET-MAD, 2 runs (78 atoms): 423 to 440 s each on 32 vCPUs (AMD EPYC).", "first relaxation of a capacitor with the learned potential PET-MAD, 5 runs (90 to 114 atoms): 12 to 22 s each on 8 vCPUs (AMD EPYC, Intel Xeon).", "r²SCAN+rVV10 relaxation of a capacitor in VASP, with steps from PET-MAD, 8 runs (90 to 114 atoms): 1,089 to 3,163 s each on 32 vCPUs (AMD EPYC, Intel Xeon).", "search for a defect's site with the learned potential PET-MAD (114 atoms): 94 s on 32 vCPUs (Intel Xeon).", "r²SCAN+rVV10 single point of a capacitor in VASP, with Bader charges by critic2, 2 runs (113 to 114 atoms): 909 to 981 s each on 32 vCPUs (AMD EPYC, Intel Xeon).", "PBEsol, LDA, RPBE single points of a capacitor in VASP, 2 runs (113 to 114 atoms): 890 to 946 s each on 32 vCPUs (AMD EPYC).", "PBEsol single point of a capacitor in VASP, 2 runs (113 to 114 atoms): 1,206 to 1,226 s each on 32 vCPUs (AMD EPYC).", "r²SCAN+rVV10 single point of a capacitor with spin in VASP, 2 runs (113 to 114 atoms): 2,853 to 6,930 s each on 32 vCPUs (AMD EPYC, Intel Xeon).", "tighter r²SCAN+rVV10 single point of a capacitor with spin in VASP (113 atoms): 10,910 s on 32 vCPUs (Intel Xeon).", "TASK single point of a capacitor in VASP (114 atoms): 1,049 s on 32 vCPUs (AMD EPYC).", "r²SCAN+rVV10 band edges and Berry phase of a crystal that repeats the film's middle in VASP (12 atoms): 80 s on 32 vCPUs (Intel Xeon)."]}